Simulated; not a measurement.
{"reaction": "Ti(CH3)Cl3 + (CH3)2NNH2 → Ti(CH3N(CH3)NH)(CH3)Cl2 + HCl", "what": "Protolysis in the gas: the CH3N(CH3)NH of (CH3)2NNH2 takes the place of Cl on Ti, and that leaves with its H.", "about": "One reaction of two uncharged molecules in the gas. The first is a precursor for atomic layer or chemical vapour deposition, a fragment of one or the product of its earlier exchanges, and the other a co-reactant, etchant, by-product or radical that it may meet. Such reactions run where doses overlap, and are only analogues of those on a surface. The reaction was listed by rule, so the same pair may react faster in another way, and its molecules may never have been made. Each is taken as a monomer, though some, such as BH3 and many of Al's, dimerise. Formulas show which atoms are joined, and no multiple bonds.", "method": {"program": "PySCF 2.15.1, in Gaussian basis sets with density fitting. Elements beyond Kr have scalar-relativistic core potentials, and lighter ones no relativity.", "search": "The learned potential OrbMol-v2 searched each molecule's shapes, conformers and spins. It sought the path from random guesses with the bonds half made, and by drawing the free molecules together, and followed each saddle down on both sides. Isomers of one complex are taken to interconvert freely.", "structures": "The lowest few forms of each molecule and the lowest path's saddles were relaxed in ωB97X-D3(BJ), in def2-TZVP with def2-SVP on C and H. So were that path's intermediates, and the reactants' complex and the deepest one where the potential binds them by over 34 kJ/mol, in one whole spin. That functional also gave the harmonic vibrations (by finite differences), the dipoles, the Mayer bond orders and the Hirshfeld charges, whose free atoms are spherical, spin-restricted Hartree–Fock ones.", "energies": "Single points on those structures in def2-TZVPD, with no counterpoise correction. ωB97M-V is the main method, and each molecule has the spin that is lowest in it. Open shells are unrestricted, and so is a singlet saddle, pair's complex or molecule with a partly filled d shell, where ωB97X-D3(BJ) finds that lower. Those states were tested for stability only in that functional, from which the others start. The d⁰ molecules of Cr, Ru and Os were tested too, unless a doubt says otherwise, but are taken as open shells only where all four functionals prefer that by 8 kJ/mol or more, since exact exchange favours it. Other singlet molecules are restricted and untested. r²SCAN has no exact exchange, and usually puts barriers too low. Spin–orbit coupling is left out, but for the levels of free O, OH and halogen atoms, which are from separate first-order PBE0 runs in our DFT code.", "CCSD(T)": "On restricted Hartree–Fock orbitals with a frozen core, in def2-TZVPP, plus MP2's change on going to def2-QZVPP. It isn't extrapolated to a complete basis. Transition metals' outer s and p shells, and the d shells of Ga to Br and In to I, are correlated in these valence bases with no counterpoise correction, which overbinds their saddles and complexes (by up to 26 kJ/mol, or 39%, in a few tests in MP2).", "thermal_terms": "Ideal gases at 1 bar, of rigid rotors with unscaled harmonic vibrations, each in one conformer. The entropy of modes under about 100 cm⁻¹ is damped by Grimme's formula. All the methods share these terms.", "rates": "Transition-state theory from the free reactants over each saddle, with Eckart's tunnelling. That is in series with their meeting, as hard spheres 5 Å across, and with the products' parting, by detailed balance with such a meeting (or for a single product, with its falling apart at kT/h). They're forward rates, in the limit of high pressure, with any complex in a steady state. An error of 10 kJ/mol changes one eightfold at 300 °C. The shared entropies' error can be tenfold too, and isn't in the spread."}, "known_errors": ["Against measurements on small molecules, ωB97M-V missed three of our five marks. Its reaction enthalpies are off by 7 kJ/mol on average (8%) in 27 cases with no transition metal, which passed, and by 20 (24%) in 14 with one, which missed. Its 16 rates of abstraction are off threefold on average, which passed. Its 12 other rates are off twentyfold, and their changes between like cases by 106%, which missed. The worst are its only two of transition metals: Ti(NMe2)4 with NH3 is ten million times too slow, for no known reason, and Fe(CO)4 with H2, which changes spin, 20,000 times too fast. Its 20 activation energies are off by 7 kJ/mol (42%), which missed. In that order CCSD(T), which lacks that Ti case, is off by 6%, 16%, elevenfold, eightfold and 21%. Four more cases have no calculated rate. Nearly all the rates are of silanes and germanes, and none is of Mo, W, Ru, Rh or Ir, nor of an exchange between centres, a silylation, an addition to an oxo or a transfer of O.", "In 47 random cases with a rate, most of them small, a separate search from other random starts gave one over ten times higher in 1 (2%), by 300,000 times, and over ten times lower in 2.", "DFT refines only the potential's lowest saddle for a stage, unless that fails. "], "molecules": {"Ti(CH3)Cl3": {"spin": "singlet", "reacting_bonds": ["Ti–Cl 2.17 Å, order 1.15"], "dipole_D": 1.74, "symmetry_number": 3}, "(CH3)2NNH2": {"spin": "singlet", "reacting_bonds": ["H–N 1.01 Å, order 0.99"], "dipole_D": 1.7, "symmetry_number": 1}, "Ti(CH3N(CH3)NH)(CH3)Cl2": {"spin": "singlet", "reacting_bonds": ["Ti–N 1.85 Å, order 0.96; summed over that group's 2 donor atoms, 1.34"], "dipole_D": 5.27, "symmetry_number": 1}, "HCl": {"spin": "singlet", "reacting_bonds": ["H–Cl 1.28 Å, order 0.99"], "dipole_D": 1.26, "symmetry_number": 1}}, "reaction_enthalpy_at_298_K_kJ_mol": {"ωB97M-V": 12.3, "PW6B95-D3(BJ)": 15.5, "PBE0-D3(BJ)": 16.1, "r²SCAN-D4": 20.5, "CCSD(T)": 4.7, "range": "15.8 kJ/mol, 114% of their mean size", "signs": "agree"}, "of_which_zero_point_kJ_mol": -13.2, "reaction_entropy_at_298_K_J_mol_K": -27.9, "ωB97M-V_reaction_free_energy_at_1_bar_kJ_mol": {"100 °C": 23.0, "200 °C": 26.0, "300 °C": 28.9, "400 °C": 31.6}, "paths": [{"whole_spin": "singlet", "tries": 128, "path": "The lowest found. A lower one may exist.", "stages": [{"saddle_between": "the reactants' complex and the products' complex, by descents on the potential, whose saddle is like this one", "imaginary_mode_cm-1": "107i", "enthalpy_over_the_free_reactants_at_298_K_kJ_mol": {"ωB97M-V": 18.3, "PW6B95-D3(BJ)": 18.6, "PBE0-D3(BJ)": 8.5, "r²SCAN-D4": 11.3, "CCSD(T)": 18.0, "range": "10.1 kJ/mol, 68% of their mean size", "signs": "agree"}, "of_which_zero_point_kJ_mol": 1.2, "entropy_at_298_K_J_mol_K": -193.9, "parting": ["Ti–Cl 3.60 Å, order 0.12", "H–N 1.11 Å, order 0.67"], "forming": ["Ti–N 2.07 Å, order 0.58; summed over that group's 2 donor atoms, 1.08", "H–Cl 1.78 Å, order 0.41"], "charge_on_the_first_reactants_atoms_e": -0.43, "structure_Å": "Ti 0.00 0.00 0.00; C -1.36 0.30 -1.43; H -1.57 1.38 -1.52; H -2.27 -0.23 -1.11; H -0.94 -0.12 -2.36; Cl 1.75 1.01 -0.93; Cl -3.04 1.52 1.17; Cl 0.44 -2.15 -0.07; C 0.02 2.43 2.12; H -0.96 2.69 1.70; H 0.81 3.06 1.68; H 0.00 2.56 3.21; N 0.34 1.03 1.79; C 1.59 0.56 2.38; H 1.51 0.57 3.48; H 1.81 -0.46 2.04; H 2.40 1.22 2.06; N -0.71 0.09 1.94; H -1.70 0.58 1.86; H -0.59 -0.55 2.72"}], "lowest_complexes_found": [{"what": "the reactants' complex", "enthalpy_over_the_free_reactants_at_298_K_kJ_mol": {"ωB97M-V": -64.9, "PW6B95-D3(BJ)": -66.4, "PBE0-D3(BJ)": -63.9, "r²SCAN-D4": -60.1, "range": "6.3 kJ/mol, 10% of their mean size", "signs": "agree"}, "entropy_at_298_K_J_mol_K": -190.1, "parting": ["Ti–Cl 2.30 Å, order 0.91", "H–N 1.01 Å, order 0.94"], "forming": ["Ti–N 2.20 Å, order 0.43; summed over that group's 2 donor atoms, 0.73", "H–Cl 2.75 Å, order 0.00"], "charge_on_the_first_reactants_atoms_e": -0.41}]}], "rates": {"°C": [100, 200, 300, 400], "log10_rate_constant_cm3_per_molecule_and_s": {"ωB97M-V": [-19.1, -18.4, -18.0, -17.6], "PW6B95-D3(BJ)": [-19.2, -18.5, -18.0, -17.6], "PBE0-D3(BJ)": [-17.8, -17.4, -17.1, -16.8], "r²SCAN-D4": [-18.2, -17.7, -17.3, -17.1], "CCSD(T)": [-19.1, -18.4, -17.9, -17.6], "range": [1.4, 1.1, 0.9, 0.8]}, "ωB97M-V_log10_chance_per_collision": [-9.7, -9.0, -8.6, -8.2], "ωB97M-V_limited_at_300_°C_by": "a saddle", "ωB97M-V_tunnelling_factor_at_the_highest_saddle": [1.0, 1.0, 1.0, 1.0]}, "run_times": ["search over shapes, conformers and spins, with the learned potential OrbMol-v2, 4 runs (2 to 18 atoms): 10 to 64 s each on 4 vCPUs (AMD EPYC, Intel Xeon).", "ωB97X-D3(BJ) relaxations and vibrations, and single points in four functionals, in PySCF, 2 runs (8 to 18 atoms): 237 to 1,810 s each on 8 vCPUs (AMD EPYC).", "ωB97X-D3(BJ) relaxations and vibrations, and single points in four functionals, in PySCF, 2 runs (2 to 12 atoms): 8 to 291 s each on 4 vCPUs (AMD EPYC).", "search for a reaction's path, with the learned potential OrbMol-v2, 2 runs (20 atoms): 378 to 586 s each on 16 vCPUs (AMD EPYC, Intel Xeon).", "ωB97X-D3(BJ) saddle search and vibrations, and single points in four functionals, in PySCF (20 atoms): 1,596 s on 16 vCPUs (AMD EPYC).", "ωB97X-D3(BJ) relaxation of a complex, its vibrations, and single points in four functionals, in PySCF (20 atoms): 1,919 s on 16 vCPUs (AMD EPYC).", "CCSD(T) in a triple-zeta basis, and MP2 in that and a quadruple-zeta one, in PySCF, 2 runs (18 to 20 atoms): 6,676 to 9,841 s each on 32 vCPUs (AMD EPYC).", "CCSD(T) in a triple-zeta basis, and MP2 in that and a quadruple-zeta one, in PySCF, 2 runs (8 to 12 atoms): 357 to 796 s each on 8 vCPUs (AMD EPYC).", "CCSD(T) in a triple-zeta basis, and MP2 in that and a quadruple-zeta one, in PySCF (2 atoms): 4 s on 4 vCPUs (AMD EPYC)."]}